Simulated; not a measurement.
{"series": "Selective deposition: each precursor on a layer of SiMe₂Cl₂ [dichlorodimethylsilane] on amorphous HfO₂ with 6.7 OH per nm²", "what_changes": "the precursor", "about": "These values are gathered from the members' own records, and the series may have further members that aren't given here. A pair of members is compared in the methods that have both. The methods disagree on it if two put it in opposite orders, each by more than any stated margin, and it's otherwise too close to tell if one is within that margin. Signs are counted likewise. A percentage is null where the mean size is within the margin. Agreement between methods doesn't show that they're right.", "quantities": [{"quantity": "the whole precursor's adsorption energy on the full layer, in eV", "methods_and_checks": ["Plane-wave PAW DFT on slabs in the DFT code. Learned potentials proposed the structures, r²SCAN+rVV10 converged them, and any other method is a single point on those. Energies have no zero-point terms. Each member has the fastest of its searched reactions, by transition-state theory at 250 °C and 10 Pa, so the sort can change along the series. A product can fall back until its by-product leaves, or until a further step uses it up, which is assumed to take a second. An H atom that splits off an arriving molecule on a metal is assumed not to return. The layer is one packing in a small periodic cell, on an ideal slab, and a missing molecule repeats in every cell. A real layer has a range of gaps, and boundaries and dirt, and can spread aside to make room. A co-reactant can also change it, as by hydrolysing a silane's remaining ligands. So these numbers don't say whether a real film grows. No barrier in a layer has been checked against a measurement. Forty cases on layers were searched again, from another seed and with twice the effort. In r²SCAN+rVV10, 76 bound states moved by 0.06 eV on average (5% of the binding), and three were lower by 0.2 to 0.9 eV. 126 reactions' tops moved by 0.15 eV (13% of their mean distance from the gas's level): 12 were lower by 0.2 to 1.3 eV, and 14 higher by 0.2 to 1.0. So the fastest rate at 250 °C moved over a hundredfold on 17 of 75 faces. Both searches share their potentials and their rules for sites, and can miss the same path. These are calculated steps on ideal slabs, and no forecast of whether or where a film grows, even where the methods agree. A rule that we built on such steps called 22 of 50 published cases of selective deposition rightly (44%), where always saying “no selectivity” gets 25."], "members": [{"member": "Hf(NMe₂)₄ [tetrakis(dimethylamido)hafnium]", "r²SCAN+rVV10": -0.74, "rev-vdW-DF2": -0.57, "optB88-vdW": -0.99, "HSE06-D3(BJ)": -0.78, "ωB97M-V": -0.93}, {"member": "HfCl₄ [hafnium tetrachloride]", "r²SCAN+rVV10": -0.69, "rev-vdW-DF2": -0.56, "optB88-vdW": -0.82, "HSE06-D3(BJ)": -0.87, "ωB97M-V": -0.81}], "agreement": {"margin": 0.1, "all methods": {"on_each_member's_sign": {"agree": 2, "disagree": 0}, "on_each_pair's_order": {"agree": 0, "disagree": 0, "too_close_to_tell": 1}}, "rev-vdW-DF2 against r²SCAN+rVV10": {"on_each_member's_sign": {"agree": 2, "disagree": 0}, "on_each_pair's_order": {"agree": 0, "disagree": 0, "too_close_to_tell": 1}, "mean_difference": 0.15, "mean_absolute_difference_as_percent_of_the_mean_size": 21.0, "mean_absolute_difference_in_changes_between_members_as_percent_of_their_mean_size": null}, "optB88-vdW against r²SCAN+rVV10": {"on_each_member's_sign": {"agree": 2, "disagree": 0}, "on_each_pair's_order": {"agree": 0, "disagree": 0, "too_close_to_tell": 1}, "mean_difference": -0.19, "mean_absolute_difference_as_percent_of_the_mean_size": 26.6, "mean_absolute_difference_in_changes_between_members_as_percent_of_their_mean_size": null}, "HSE06-D3(BJ) against r²SCAN+rVV10": {"on_each_member's_sign": {"agree": 2, "disagree": 0}, "on_each_pair's_order": {"agree": 0, "disagree": 0, "too_close_to_tell": 1}, "mean_difference": -0.11, "mean_absolute_difference_as_percent_of_the_mean_size": 15.4, "mean_absolute_difference_in_changes_between_members_as_percent_of_their_mean_size": null}, "ωB97M-V against r²SCAN+rVV10": {"on_each_member's_sign": {"agree": 2, "disagree": 0}, "on_each_pair's_order": {"agree": 0, "disagree": 0, "too_close_to_tell": 1}, "mean_difference": -0.155, "mean_absolute_difference_as_percent_of_the_mean_size": 21.7, "mean_absolute_difference_in_changes_between_members_as_percent_of_their_mean_size": null}}}, {"quantity": "the energy of the fastest reaction's top on the full layer, from the reactants, in eV", "methods_and_checks": ["Plane-wave PAW DFT on slabs in the DFT code. Learned potentials proposed the structures, r²SCAN+rVV10 converged them, and any other method is a single point on those. Energies have no zero-point terms. Each member has the fastest of its searched reactions, by transition-state theory at 250 °C and 10 Pa, so the sort can change along the series. A product can fall back until its by-product leaves, or until a further step uses it up, which is assumed to take a second. An H atom that splits off an arriving molecule on a metal is assumed not to return. The layer is one packing in a small periodic cell, on an ideal slab, and a missing molecule repeats in every cell. A real layer has a range of gaps, and boundaries and dirt, and can spread aside to make room. A co-reactant can also change it, as by hydrolysing a silane's remaining ligands. So these numbers don't say whether a real film grows. No barrier in a layer has been checked against a measurement. Forty cases on layers were searched again, from another seed and with twice the effort. In r²SCAN+rVV10, 76 bound states moved by 0.06 eV on average (5% of the binding), and three were lower by 0.2 to 0.9 eV. 126 reactions' tops moved by 0.15 eV (13% of their mean distance from the gas's level): 12 were lower by 0.2 to 1.3 eV, and 14 higher by 0.2 to 1.0. So the fastest rate at 250 °C moved over a hundredfold on 17 of 75 faces. Both searches share their potentials and their rules for sites, and can miss the same path. These are calculated steps on ideal slabs, and no forecast of whether or where a film grows, even where the methods agree. A rule that we built on such steps called 22 of 50 published cases of selective deposition rightly (44%), where always saying “no selectivity” gets 25."], "members": [{"member": "Hf(NMe₂)₄ [tetrakis(dimethylamido)hafnium]", "note": "Hf(NMe₂)₄ → HfC₈H₂₄N₄(H)*, with what it took from the face in brackets.", "r²SCAN+rVV10": 0.07, "rev-vdW-DF2": 0.28, "optB88-vdW": -0.15, "HSE06-D3(BJ)": 0.06, "ωB97M-V": 0.03}, {"member": "HfCl₄ [hafnium tetrachloride]", "note": "O–H* + HfCl₄ → O–HfCl₃* + HCl. Somewhere on its path other bonds changed too, or an inhibitor was pushed up.", "r²SCAN+rVV10": 1.33, "rev-vdW-DF2": 1.51, "optB88-vdW": 1.28, "HSE06-D3(BJ)": 1.22, "ωB97M-V": 1.17}], "agreement": {"margin": 0.1, "all methods": {"on_each_member's_sign": {"agree": 1, "disagree": 1}, "on_each_pair's_order": {"agree": 1, "disagree": 0}}, "rev-vdW-DF2 against r²SCAN+rVV10": {"on_each_member's_sign": {"agree": 1, "disagree": 0, "too_close_to_tell": 1}, "on_each_pair's_order": {"agree": 1, "disagree": 0}, "mean_difference": 0.195, "mean_absolute_difference_as_percent_of_the_mean_size": 27.9, "mean_absolute_difference_in_changes_between_members_as_percent_of_their_mean_size": 2.4}, "optB88-vdW against r²SCAN+rVV10": {"on_each_member's_sign": {"agree": 1, "disagree": 0, "too_close_to_tell": 1}, "on_each_pair's_order": {"agree": 1, "disagree": 0}, "mean_difference": -0.135, "mean_absolute_difference_as_percent_of_the_mean_size": 19.3, "mean_absolute_difference_in_changes_between_members_as_percent_of_their_mean_size": 13.5}, "HSE06-D3(BJ) against r²SCAN+rVV10": {"on_each_member's_sign": {"agree": 1, "disagree": 0, "too_close_to_tell": 1}, "on_each_pair's_order": {"agree": 1, "disagree": 0}, "mean_difference": -0.06, "mean_absolute_difference_as_percent_of_the_mean_size": 8.6, "mean_absolute_difference_in_changes_between_members_as_percent_of_their_mean_size": 7.9}, "ωB97M-V against r²SCAN+rVV10": {"on_each_member's_sign": {"agree": 1, "disagree": 0, "too_close_to_tell": 1}, "on_each_pair's_order": {"agree": 1, "disagree": 0}, "mean_difference": -0.1, "mean_absolute_difference_as_percent_of_the_mean_size": 14.3, "mean_absolute_difference_in_changes_between_members_as_percent_of_their_mean_size": 9.5}}}, {"quantity": "the whole precursor's adsorption energy on the layer with one molecule missing, in eV", "methods_and_checks": ["Plane-wave PAW DFT on slabs in the DFT code. Learned potentials proposed the structures, r²SCAN+rVV10 converged them, and any other method is a single point on those. Energies have no zero-point terms. Each member has the fastest of its searched reactions, by transition-state theory at 250 °C and 10 Pa, so the sort can change along the series. A product can fall back until its by-product leaves, or until a further step uses it up, which is assumed to take a second. An H atom that splits off an arriving molecule on a metal is assumed not to return. The layer is one packing in a small periodic cell, on an ideal slab, and a missing molecule repeats in every cell. A real layer has a range of gaps, and boundaries and dirt, and can spread aside to make room. A co-reactant can also change it, as by hydrolysing a silane's remaining ligands. So these numbers don't say whether a real film grows. No barrier in a layer has been checked against a measurement. Forty cases on layers were searched again, from another seed and with twice the effort. In r²SCAN+rVV10, 76 bound states moved by 0.06 eV on average (5% of the binding), and three were lower by 0.2 to 0.9 eV. 126 reactions' tops moved by 0.15 eV (13% of their mean distance from the gas's level): 12 were lower by 0.2 to 1.3 eV, and 14 higher by 0.2 to 1.0. So the fastest rate at 250 °C moved over a hundredfold on 17 of 75 faces. Both searches share their potentials and their rules for sites, and can miss the same path. These are calculated steps on ideal slabs, and no forecast of whether or where a film grows, even where the methods agree. A rule that we built on such steps called 22 of 50 published cases of selective deposition rightly (44%), where always saying “no selectivity” gets 25."], "members": [{"member": "Hf(NMe₂)₄ [tetrakis(dimethylamido)hafnium]", "r²SCAN+rVV10": -0.76, "rev-vdW-DF2": -0.61, "optB88-vdW": -0.99, "HSE06-D3(BJ)": -0.87, "ωB97M-V": -0.88}, {"member": "HfCl₄ [hafnium tetrachloride]", "r²SCAN+rVV10": -1.22, "rev-vdW-DF2": -0.88, "optB88-vdW": -1.1, "HSE06-D3(BJ)": -1.32, "ωB97M-V": -1.4}], "agreement": {"margin": 0.1, "all methods": {"on_each_member's_sign": {"agree": 2, "disagree": 0}, "on_each_pair's_order": {"agree": 1, "disagree": 0}}, "rev-vdW-DF2 against r²SCAN+rVV10": {"on_each_member's_sign": {"agree": 2, "disagree": 0}, "on_each_pair's_order": {"agree": 1, "disagree": 0}, "mean_difference": 0.245, "mean_absolute_difference_as_percent_of_the_mean_size": 24.7, "mean_absolute_difference_in_changes_between_members_as_percent_of_their_mean_size": 41.3}, "optB88-vdW against r²SCAN+rVV10": {"on_each_member's_sign": {"agree": 2, "disagree": 0}, "on_each_pair's_order": {"agree": 1, "disagree": 0}, "mean_difference": -0.055, "mean_absolute_difference_as_percent_of_the_mean_size": 17.7, "mean_absolute_difference_in_changes_between_members_as_percent_of_their_mean_size": 76.1}, "HSE06-D3(BJ) against r²SCAN+rVV10": {"on_each_member's_sign": {"agree": 2, "disagree": 0}, "on_each_pair's_order": {"agree": 1, "disagree": 0}, "mean_difference": -0.105, "mean_absolute_difference_as_percent_of_the_mean_size": 10.6, "mean_absolute_difference_in_changes_between_members_as_percent_of_their_mean_size": 2.2}, "ωB97M-V against r²SCAN+rVV10": {"on_each_member's_sign": {"agree": 2, "disagree": 0}, "on_each_pair's_order": {"agree": 1, "disagree": 0}, "mean_difference": -0.15, "mean_absolute_difference_as_percent_of_the_mean_size": 15.2, "mean_absolute_difference_in_changes_between_members_as_percent_of_their_mean_size": 13.0}}}, {"quantity": "the energy of the fastest reaction's top on the layer with one molecule missing, from the reactants, in eV", "methods_and_checks": ["Plane-wave PAW DFT on slabs in the DFT code. Learned potentials proposed the structures, r²SCAN+rVV10 converged them, and any other method is a single point on those. Energies have no zero-point terms. Each member has the fastest of its searched reactions, by transition-state theory at 250 °C and 10 Pa, so the sort can change along the series. A product can fall back until its by-product leaves, or until a further step uses it up, which is assumed to take a second. An H atom that splits off an arriving molecule on a metal is assumed not to return. The layer is one packing in a small periodic cell, on an ideal slab, and a missing molecule repeats in every cell. A real layer has a range of gaps, and boundaries and dirt, and can spread aside to make room. A co-reactant can also change it, as by hydrolysing a silane's remaining ligands. So these numbers don't say whether a real film grows. No barrier in a layer has been checked against a measurement. Forty cases on layers were searched again, from another seed and with twice the effort. In r²SCAN+rVV10, 76 bound states moved by 0.06 eV on average (5% of the binding), and three were lower by 0.2 to 0.9 eV. 126 reactions' tops moved by 0.15 eV (13% of their mean distance from the gas's level): 12 were lower by 0.2 to 1.3 eV, and 14 higher by 0.2 to 1.0. So the fastest rate at 250 °C moved over a hundredfold on 17 of 75 faces. Both searches share their potentials and their rules for sites, and can miss the same path. These are calculated steps on ideal slabs, and no forecast of whether or where a film grows, even where the methods agree. A rule that we built on such steps called 22 of 50 published cases of selective deposition rightly (44%), where always saying “no selectivity” gets 25."], "members": [{"member": "Hf(NMe₂)₄ [tetrakis(dimethylamido)hafnium]", "note": "O–H* + Hf(NMe₂)₄ → O–Hf(NMe₂)₃* + HNMe₂.", "r²SCAN+rVV10": -0.38, "rev-vdW-DF2": -0.06, "optB88-vdW": -0.46, "HSE06-D3(BJ)": -0.33, "ωB97M-V": -0.54}, {"member": "HfCl₄ [hafnium tetrachloride]", "note": "O–H* + HfCl₄ → O–HfCl₃* + HCl.", "r²SCAN+rVV10": -0.05, "rev-vdW-DF2": 0.12, "optB88-vdW": -0.12, "HSE06-D3(BJ)": -0.15, "ωB97M-V": -0.14}], "agreement": {"margin": 0.1, "all methods": {"on_each_member's_sign": {"agree": 0, "disagree": 1, "too_close_to_tell": 1}, "on_each_pair's_order": {"agree": 1, "disagree": 0}}, "rev-vdW-DF2 against r²SCAN+rVV10": {"on_each_member's_sign": {"agree": 0, "disagree": 0, "too_close_to_tell": 2}, "on_each_pair's_order": {"agree": 1, "disagree": 0}, "mean_difference": 0.245, "mean_absolute_difference_as_percent_of_the_mean_size": 114.0, "mean_absolute_difference_in_changes_between_members_as_percent_of_their_mean_size": 45.5}, "optB88-vdW against r²SCAN+rVV10": {"on_each_member's_sign": {"agree": 1, "disagree": 0, "too_close_to_tell": 1}, "on_each_pair's_order": {"agree": 1, "disagree": 0}, "mean_difference": -0.075, "mean_absolute_difference_as_percent_of_the_mean_size": 34.9, "mean_absolute_difference_in_changes_between_members_as_percent_of_their_mean_size": 3.0}, "HSE06-D3(BJ) against r²SCAN+rVV10": {"on_each_member's_sign": {"agree": 1, "disagree": 0, "too_close_to_tell": 1}, "on_each_pair's_order": {"agree": 1, "disagree": 0}, "mean_difference": -0.025, "mean_absolute_difference_as_percent_of_the_mean_size": 34.9, "mean_absolute_difference_in_changes_between_members_as_percent_of_their_mean_size": 45.5}, "ωB97M-V against r²SCAN+rVV10": {"on_each_member's_sign": {"agree": 1, "disagree": 0, "too_close_to_tell": 1}, "on_each_pair's_order": {"agree": 1, "disagree": 0}, "mean_difference": -0.125, "mean_absolute_difference_as_percent_of_the_mean_size": 58.1, "mean_absolute_difference_in_changes_between_members_as_percent_of_their_mean_size": 21.2}}}]}